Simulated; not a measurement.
{"reaction": "NbI5 + CH3OH → Nb(CH3O)I4 + HI", "what": "Protolysis in the gas: the CH3O of CH3OH takes the place of I on Nb, and that leaves with its H.", "about": "One reaction of two uncharged molecules in the gas. The first is a precursor for atomic layer or chemical vapour deposition, a fragment of one or the product of its earlier exchanges, and the other a co-reactant, etchant, by-product or radical that it may meet. Such reactions run where doses overlap, and are only analogues of those on a surface. The reaction was listed by rule, so the same pair may react faster in another way, and its molecules may never have been made. Each is taken as a monomer, though some, such as BH3 and many of Al's, dimerise. Formulas show which atoms are joined, and no multiple bonds.", "method": {"program": "PySCF 2.15.1, in Gaussian basis sets with density fitting. Elements beyond Kr have scalar-relativistic core potentials, and lighter ones no relativity.", "search": "The learned potential OrbMol-v2 searched each molecule's shapes, conformers and spins. It sought the path from random guesses with the bonds half made, and by drawing the free molecules together, and followed each saddle down on both sides. Isomers of one complex are taken to interconvert freely.", "structures": "The lowest few forms of each molecule and the lowest path's saddles were relaxed in ωB97X-D3(BJ), in def2-TZVP with def2-SVP on C and H. So were that path's intermediates, and the reactants' complex and the deepest one where the potential binds them by over 34 kJ/mol, in one whole spin. That functional also gave the harmonic vibrations (by finite differences), the dipoles, the Mayer bond orders and the Hirshfeld charges, whose free atoms are spherical, spin-restricted Hartree–Fock ones.", "energies": "Single points on those structures in def2-TZVPD, with no counterpoise correction. ωB97M-V is the main method, and each molecule has the spin that is lowest in it. Open shells are unrestricted, and so is a singlet saddle, pair's complex or molecule with a partly filled d shell, where ωB97X-D3(BJ) finds that lower. Those states were tested for stability only in that functional, from which the others start. The d⁰ molecules of Cr, Ru and Os were tested too, unless a doubt says otherwise, but are taken as open shells only where all four functionals prefer that by 8 kJ/mol or more, since exact exchange favours it. Other singlet molecules are restricted and untested. r²SCAN has no exact exchange, and usually puts barriers too low. Spin–orbit coupling is left out, but for the levels of free O, OH and halogen atoms, which are from separate first-order PBE0 runs in our DFT code.", "CCSD(T)": "On restricted Hartree–Fock orbitals with a frozen core, in def2-TZVPP, plus MP2's change on going to def2-QZVPP. It isn't extrapolated to a complete basis. Transition metals' outer s and p shells, and the d shells of Ga to Br and In to I, are correlated in these valence bases with no counterpoise correction, which overbinds their saddles and complexes (by up to 26 kJ/mol, or 39%, in a few tests in MP2).", "thermal_terms": "Ideal gases at 1 bar, of rigid rotors with unscaled harmonic vibrations, each in one conformer. The entropy of modes under about 100 cm⁻¹ is damped by Grimme's formula. All the methods share these terms."}, "known_errors": ["Against measurements on small molecules, ωB97M-V missed three of our five marks. Its reaction enthalpies are off by 7 kJ/mol on average (8%) in 27 cases with no transition metal, which passed, and by 20 (24%) in 14 with one, which missed. Its 16 rates of abstraction are off threefold on average, which passed. Its 12 other rates are off twentyfold, and their changes between like cases by 106%, which missed. The worst are its only two of transition metals: Ti(NMe2)4 with NH3 is ten million times too slow, for no known reason, and Fe(CO)4 with H2, which changes spin, 20,000 times too fast. Its 20 activation energies are off by 7 kJ/mol (42%), which missed. In that order CCSD(T), which lacks that Ti case, is off by 6%, 16%, elevenfold, eightfold and 21%. Four more cases have no calculated rate. Nearly all the rates are of silanes and germanes, and none is of Mo, W, Ru, Rh or Ir, nor of an exchange between centres, a silylation, an addition to an oxo or a transfer of O.", "In 47 random cases with a rate, most of them small, a separate search from other random starts gave one over ten times higher in 1 (2%), by 300,000 times, and over ten times lower in 2.", "DFT refines only the potential's lowest saddle for a stage, unless that fails. "], "molecules": {"NbI5": {"spin": "singlet", "reacting_bonds": ["Nb–I 2.60 Å, order 1.27"], "charges_e": ["Nb +0.46"], "dipole_D": 0.14, "symmetry_number": 6}, "CH3OH": {"spin": "singlet", "reacting_bonds": ["H–O 0.96 Å, order 0.98"], "dipole_D": 1.78, "symmetry_number": 1}, "Nb(CH3O)I4": {"spin": "singlet", "reacting_bonds": ["Nb–O 1.82 Å, order 1.17"], "charges_e": ["Nb +0.56"], "dipole_D": 3.71, "symmetry_number": 1}, "HI": {"spin": "singlet", "reacting_bonds": ["H–I 1.61 Å, order 0.99"], "dipole_D": 0.51, "symmetry_number": 1}}, "reaction_enthalpy_at_298_K_kJ_mol": {"ωB97M-V": -61.3, "PW6B95-D3(BJ)": -36.6, "PBE0-D3(BJ)": -38.7, "r²SCAN-D4": -53.1, "CCSD(T)": -45.3, "range": "24.7 kJ/mol, 53% of their mean size", "signs": "agree"}, "of_which_zero_point_kJ_mol": -10.7, "reaction_entropy_at_298_K_J_mol_K": -8.8, "ωB97M-V_reaction_free_energy_at_1_bar_kJ_mol": {"100 °C": -58.0, "200 °C": -57.2, "300 °C": -56.5, "400 °C": -56.0}, "paths": [{"whole_spin": "singlet", "tries": 64, "path": "The lowest found, which DFT didn't confirm whole, so it has no rate. A lower one may exist.", "stages": [{"no_way_in": "The potential has a fall into the products' complex, but in ωB97X-D3(BJ) that starts 144 kJ/mol above the free reactants in their lowest states, so it says nothing of their barrier."}], "lowest_complexes_found": [{"what": "the reactants' complex", "enthalpy_over_the_free_reactants_at_298_K_kJ_mol": {"ωB97M-V": -69.5, "PW6B95-D3(BJ)": -66.1, "PBE0-D3(BJ)": -62.2, "r²SCAN-D4": -61.1, "range": "8.4 kJ/mol, 13% of their mean size", "signs": "agree"}, "entropy_at_298_K_J_mol_K": -151.6, "parting": ["Nb–I 2.70 Å, order 1.14", "H–O 0.97 Å, order 0.91"], "forming": ["Nb–O 2.35 Å, order 0.29", "H–I 2.66 Å, order 0.04"], "charge_on_the_first_reactants_atoms_e": -0.14}]}], "run_times": ["search over shapes, conformers and spins, with the learned potential OrbMol-v2, 4 runs (2 to 10 atoms): 7 to 33 s each on 4 vCPUs (AMD EPYC, Intel Xeon).", "ωB97X-D3(BJ) relaxations and vibrations, and single points in four functionals, in PySCF, 2 runs (6 to 10 atoms): 2,190 to 2,713 s each on 8 vCPUs (AMD EPYC).", "ωB97X-D3(BJ) relaxations and vibrations, and single points in four functionals, in PySCF, 2 runs (2 to 6 atoms): 11 to 31 s each on 4 vCPUs (AMD EPYC).", "search for a reaction's path, with the learned potential OrbMol-v2 (12 atoms): 175 s on 16 vCPUs (AMD EPYC).", "ωB97X-D3(BJ) single points along a path, in PySCF (12 atoms): 1,064 s on 16 vCPUs (Intel Xeon).", "ωB97X-D3(BJ) relaxation of a complex, its vibrations, and single points in four functionals, in PySCF (12 atoms): 2,099 s on 16 vCPUs (Intel Xeon).", "CCSD(T) in a triple-zeta basis, and MP2 in that and a quadruple-zeta one, in PySCF, 2 runs (6 to 10 atoms): 2,899 to 5,900 s each on 32 vCPUs (AMD EPYC).", "CCSD(T) in a triple-zeta basis, and MP2 in that and a quadruple-zeta one, in PySCF, 2 runs (2 to 6 atoms): 5 to 21 s each on 4 vCPUs (AMD EPYC)."]}